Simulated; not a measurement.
{"series": "The ideal strength of MnP-type crystals in tension along [0 1 0]", "what_changes": "the crystal", "about": "These values are gathered from the members' own records, and the series may have further members that aren't given here. A pair of members is compared in the methods that have both. The methods disagree on it if two put it in opposite orders, each by more than any stated margin, and it's otherwise too close to tell if one is within that margin. Signs are counted likewise. A percentage is null where the mean size is within the margin. Agreement between methods doesn't show that they're right.", "quantities": [{"quantity": "the peak stress, in GPa", "methods_and_checks": ["The ideal strength is the first peak of the true stress against the engineering strain, along a path that keeps the cell's periodicity and the symmetry that the load leaves. It is an upper bound for a crystal with no defects, and real ones usually fail far below it. Each functional followed its own path in VASP 6.6.1 (a patched build). On the cases calculated so far, the main method missed its check against published measurements, most of them taken from abstracts or at second hand: the limit in tension should be at least the strength of the best whiskers, nanowires and sheets, and was 2.4 times that at the median of 31 axes. But it was over 10% below in 5, mostly fcc metals along [1 1 0], whose measurements are themselves doubtful. Over all, the order was right in 84% of the pairs whose measurements differ by over 30%."], "members": [{"member": "MnP-type NiSi", "r2SCAN": 15.8, "PBEsol": 12.5, "RPBE": 12.5}, {"member": "MnP-type NiGe", "r2SCAN": 12.7, "PBEsol": 13.6, "RPBE": 12.3}, {"member": "MnP-type PdSi", "note": "In r²SCAN the path becomes unstable at very roughly 12.5% strain and 12.1 GPa, which is 80% of its highest stress, by a long elastic wave that runs along about (0, -1, 0) in x, y and z and moves the atoms along (0, 0, 1). The tests place it only between 12.0 and 14.0 GPa. Beyond that the crystal would leave this path. It may fail there, or turn into a less symmetric form that carries more, which wasn't followed.", "r2SCAN": 15.2, "PBEsol": 13.3, "RPBE": 12.2}, {"member": "MnP-type IrSi", "note": "In r²SCAN the path becomes unstable at very roughly 15.3% strain and 12.4 GPa, which is 51% of its highest stress, by a long elastic wave that runs along about (0, -1, 0) in x, y and z and moves the atoms along (0, 0, -1), or else by a phonon at Γ, which is imaginary in the same test. The tests place it only between 12.0 and 15.4 GPa. Beyond that the crystal would leave this path. It may fail there, or turn into a less symmetric form that carries more, which wasn't followed.", "r2SCAN": 24.2, "PBEsol": 19.8, "RPBE": 20.3}, {"member": "MnP-type PtSi", "note": "In r²SCAN this structure is unstable, or nearly so, even with no load: its lowest phonon is 0.87i THz at Γ, and its stiffness's least eigenvalue 54 GPa. So the values are those of a crystal that may distort only as far as its cell and symmetry allow. The real crystal is stable. ", "r2SCAN": 19.4, "PBEsol": 17.6, "RPBE": 16.1}], "agreement": {"margin": 0.2, "all methods": {"on_each_member's_sign": {"agree": 5, "disagree": 0}, "on_each_pair's_order": {"agree": 7, "disagree": 3}}, "PBEsol against r2SCAN": {"on_each_member's_sign": {"agree": 5, "disagree": 0}, "on_each_pair's_order": {"agree": 7, "disagree": 3}, "mean_difference": -2.1, "mean_absolute_difference_as_percent_of_the_mean_size": 14.1, "mean_absolute_difference_in_changes_between_members_as_percent_of_their_mean_size": 44.5}, "RPBE against r2SCAN": {"on_each_member's_sign": {"agree": 5, "disagree": 0}, "on_each_pair's_order": {"agree": 8, "disagree": 0, "too_close_to_tell": 2}, "mean_difference": -2.78, "mean_absolute_difference_as_percent_of_the_mean_size": 15.9, "mean_absolute_difference_in_changes_between_members_as_percent_of_their_mean_size": 26.8}}}, {"quantity": "the strain at the peak, in per cent", "methods_and_checks": ["The ideal strength is the first peak of the true stress against the engineering strain, along a path that keeps the cell's periodicity and the symmetry that the load leaves. It is an upper bound for a crystal with no defects, and real ones usually fail far below it. Each functional followed its own path in VASP 6.6.1 (a patched build). On the cases calculated so far, the main method missed its check against published measurements, most of them taken from abstracts or at second hand: the limit in tension should be at least the strength of the best whiskers, nanowires and sheets, and was 2.4 times that at the median of 31 axes. But it was over 10% below in 5, mostly fcc metals along [1 1 0], whose measurements are themselves doubtful. Over all, the order was right in 84% of the pairs whose measurements differ by over 30%."], "members": [{"member": "MnP-type NiSi", "r2SCAN": 16.6, "PBEsol": 16.4, "RPBE": 17.5}, {"member": "MnP-type NiGe", "r2SCAN": 11.9, "PBEsol": 15.9, "RPBE": 16.2}, {"member": "MnP-type PdSi", "note": "In r²SCAN the path becomes unstable at very roughly 12.5% strain and 12.1 GPa, which is 80% of its highest stress, by a long elastic wave that runs along about (0, -1, 0) in x, y and z and moves the atoms along (0, 0, 1). The tests place it only between 12.0 and 14.0 GPa. Beyond that the crystal would leave this path. It may fail there, or turn into a less symmetric form that carries more, which wasn't followed.", "r2SCAN": 20.0, "PBEsol": 17.5, "RPBE": 20.0}, {"member": "MnP-type IrSi", "note": "In r²SCAN the path becomes unstable at very roughly 15.3% strain and 12.4 GPa, which is 51% of its highest stress, by a long elastic wave that runs along about (0, -1, 0) in x, y and z and moves the atoms along (0, 0, -1), or else by a phonon at Γ, which is imaginary in the same test. The tests place it only between 12.0 and 15.4 GPa. Beyond that the crystal would leave this path. It may fail there, or turn into a less symmetric form that carries more, which wasn't followed.", "r2SCAN": 26.1, "PBEsol": 27.5, "RPBE": 25.8}, {"member": "MnP-type PtSi", "note": "In r²SCAN this structure is unstable, or nearly so, even with no load: its lowest phonon is 0.87i THz at Γ, and its stiffness's least eigenvalue 54 GPa. So the values are those of a crystal that may distort only as far as its cell and symmetry allow. The real crystal is stable. ", "r2SCAN": 15.0, "PBEsol": 14.2, "RPBE": 15.0}], "agreement": {"margin": 2.0, "all methods": {"on_each_member's_sign": {"agree": 5, "disagree": 0}, "on_each_pair's_order": {"agree": 5, "disagree": 0, "too_close_to_tell": 5}}, "PBEsol against r2SCAN": {"on_each_member's_sign": {"agree": 5, "disagree": 0}, "on_each_pair's_order": {"agree": 5, "disagree": 0, "too_close_to_tell": 5}, "mean_difference": 0.38, "mean_absolute_difference_as_percent_of_the_mean_size": 9.9, "mean_absolute_difference_in_changes_between_members_as_percent_of_their_mean_size": 45.5}, "RPBE against r2SCAN": {"on_each_member's_sign": {"agree": 5, "disagree": 0}, "on_each_pair's_order": {"agree": 7, "disagree": 0, "too_close_to_tell": 3}, "mean_difference": 0.98, "mean_absolute_difference_as_percent_of_the_mean_size": 6.1, "mean_absolute_difference_in_changes_between_members_as_percent_of_their_mean_size": 30.2}}}]}